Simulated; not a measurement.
{"series": "Diffusion of Zr along the Σ5 (310)[001] symmetric tilt boundary of metals", "what_changes": "the host", "about": "These values are gathered from the members' own records, and the series may have further members that aren't given here. A pair of members is compared in the methods that have both. The methods disagree on it if two put it in opposite orders, each by more than any stated margin, and it's otherwise too close to tell if one is within that margin. Signs are counted likewise. A percentage is null where the mean size is within the margin. Agreement between methods doesn't show that they're right.", "quantities": [{"quantity": "activation energy in the easiest direction, in eV", "methods_and_checks": ["r²SCAN forms and saddles in the DFT code, from a learned potential's search, with the other methods as single points on those structures, scaled to their own lattices. They're at 0 K, with one defect in a small periodic cell. Each activation energy counts from the lowest state in its own cell, so a boundary that binds the mover can have a higher one than the crystal and still carry more. H, B, C, N and O were made to travel only as interstitials. This sort missed its lab check, of activation energies in metals. Differences between guests in one metal were off by 0.41 eV, or 148% of their measured size. Differences between metals' self-diffusion were off by 0.50 eV, or 54% of their measured size. Most guests' measurements are of the triple product, which includes segregation, and were compared with the route's top over the guest in the perfect crystal. The median of three of our higher-energy boundaries stood for a polycrystal. Each was taken in its easiest direction, though a real polycrystal needs the harder ones too."], "members": [{"member": "Al (fcc)", "r²SCAN": 1.85, "PBEsol": 1.51, "RPBE": 1.44}, {"member": "Cu (fcc)", "note": "For Zr as an interstitial, or on a site beside an interstitial Cu atom, at the boundary: in this narrow cell it can travel through its periodic image, by a closed row of displaced atoms or by leaving a part of itself behind, which is no lone defect's route. Such forms, and the hops whose proposed paths do so, were set aside. For Zr as an interstitial, or on a site beside an interstitial Cu atom, at the boundary: its highest hop along [001] moves 7 atoms at once, by 8.3 Å in all, in a cell only 9.1 Å wide, so its barrier may depend on that width.", "r²SCAN": 2.15, "PBEsol": 2.16, "RPBE": 1.83}, {"member": "Mo (bcc)", "note": "For Zr as an interstitial, or on a site beside an interstitial Mo atom, at the boundary: at its highest point along [001] the two sides have sheared by 0.4 Å, which one defect couldn't do to a wide boundary, so that barrier may depend on the cell's width. For Zr as an interstitial, or on a site beside an interstitial Mo atom, at the boundary: its highest hop along [001] moves 6 atoms at once, by 9.8 Å in all, in a cell only 9.3 Å wide, so its barrier may depend on that width.", "r²SCAN": 2.99, "PBEsol": 2.87, "RPBE": 2.82}, {"member": "Rh (fcc)", "note": "For Zr in place of Rh, with one Rh vacancy, at the boundary: in this narrow cell it can travel through its periodic image, by a closed row of displaced atoms or by leaving a part of itself behind, which is no lone defect's route. Such forms, and the hops whose proposed paths do so, were set aside. For Zr as an interstitial, or on a site beside an interstitial Rh atom, at the boundary: its highest hop along [001] moves 7 atoms at once, by 8.9 Å in all, in a cell only 9.7 Å wide, so its barrier may depend on that width.", "r²SCAN": 2.19, "PBEsol": 2.35, "RPBE": 1.98}], "agreement": {"margin": 0.05, "all methods": {"on_each_member's_sign": {"agree": 4, "disagree": 0}, "on_each_pair's_order": {"agree": 5, "disagree": 0, "too_close_to_tell": 1}}, "PBEsol against r²SCAN": {"on_each_member's_sign": {"agree": 4, "disagree": 0}, "on_each_pair's_order": {"agree": 5, "disagree": 0, "too_close_to_tell": 1}, "mean_difference": -0.0725, "mean_absolute_difference_as_percent_of_the_mean_size": 6.9, "mean_absolute_difference_in_changes_between_members_as_percent_of_their_mean_size": 47.1}, "RPBE against r²SCAN": {"on_each_member's_sign": {"agree": 4, "disagree": 0}, "on_each_pair's_order": {"agree": 5, "disagree": 0, "too_close_to_tell": 1}, "mean_difference": -0.278, "mean_absolute_difference_as_percent_of_the_mean_size": 12.1, "mean_absolute_difference_in_changes_between_members_as_percent_of_their_mean_size": 24.0}}}, {"quantity": "segregation energy of the lowest state, in eV (negative where it's bound)", "methods_and_checks": [{"for": ["Al (fcc)"], "about": "r²SCAN forms and saddles in the DFT code, from a learned potential's search, with the other methods as single points on those structures, scaled to their own lattices. They're at 0 K, with one defect in a small periodic cell. Each activation energy counts from the lowest state in its own cell, so a boundary that binds the mover can have a higher one than the crystal and still carry more. H, B, C, N and O were made to travel only as interstitials. This sort missed its lab check, of activation energies in metals. Differences between guests in one metal were off by 0.41 eV, or 148% of their measured size. Differences between metals' self-diffusion were off by 0.50 eV, or 54% of their measured size. Most guests' measurements are of the triple product, which includes segregation, and were compared with the route's top over the guest in the perfect crystal. The median of three of our higher-energy boundaries stood for a polycrystal. Each was taken in its easiest direction, though a real polycrystal needs the harder ones too. The perfect crystal's energy, from which a segregation energy counts, is corrected to a cell of 256 sites, by r²SCAN's change there, in every method. Ti in Al still feels its images in these cells. "}, {"for": ["Cu (fcc)", "Mo (bcc)", "Rh (fcc)"], "about": "r²SCAN forms and saddles in the DFT code, from a learned potential's search, with the other methods as single points on those structures, scaled to their own lattices. They're at 0 K, with one defect in a small periodic cell. Each activation energy counts from the lowest state in its own cell, so a boundary that binds the mover can have a higher one than the crystal and still carry more. H, B, C, N and O were made to travel only as interstitials. This sort missed its lab check, of activation energies in metals. Differences between guests in one metal were off by 0.41 eV, or 148% of their measured size. Differences between metals' self-diffusion were off by 0.50 eV, or 54% of their measured size. Most guests' measurements are of the triple product, which includes segregation, and were compared with the route's top over the guest in the perfect crystal. The median of three of our higher-energy boundaries stood for a polycrystal. Each was taken in its easiest direction, though a real polycrystal needs the harder ones too."}], "members": [{"member": "Al (fcc)", "r²SCAN": -0.71, "PBEsol": -0.34, "RPBE": -0.34}, {"member": "Cu (fcc)", "note": "For Zr as an interstitial, or on a site beside an interstitial Cu atom, at the boundary: in this narrow cell it can travel through its periodic image, by a closed row of displaced atoms or by leaving a part of itself behind, which is no lone defect's route. Such forms, and the hops whose proposed paths do so, were set aside. For Zr as an interstitial, or on a site beside an interstitial Cu atom, at the boundary: its highest hop along [001] moves 7 atoms at once, by 8.3 Å in all, in a cell only 9.1 Å wide, so its barrier may depend on that width.", "r²SCAN": -1.71, "PBEsol": -1.69, "RPBE": -1.4}, {"member": "Mo (bcc)", "note": "For Zr as an interstitial, or on a site beside an interstitial Mo atom, at the boundary: at its highest point along [001] the two sides have sheared by 0.4 Å, which one defect couldn't do to a wide boundary, so that barrier may depend on the cell's width. For Zr as an interstitial, or on a site beside an interstitial Mo atom, at the boundary: its highest hop along [001] moves 6 atoms at once, by 9.8 Å in all, in a cell only 9.3 Å wide, so its barrier may depend on that width.", "r²SCAN": -0.47, "PBEsol": -0.45, "RPBE": -0.43}, {"member": "Rh (fcc)", "note": "For Zr in place of Rh, with one Rh vacancy, at the boundary: in this narrow cell it can travel through its periodic image, by a closed row of displaced atoms or by leaving a part of itself behind, which is no lone defect's route. Such forms, and the hops whose proposed paths do so, were set aside. For Zr as an interstitial, or on a site beside an interstitial Rh atom, at the boundary: its highest hop along [001] moves 7 atoms at once, by 8.9 Å in all, in a cell only 9.7 Å wide, so its barrier may depend on that width.", "r²SCAN": -0.88, "PBEsol": -1.01, "RPBE": -0.8}], "agreement": {"margin": 0.05, "all methods": {"on_each_member's_sign": {"agree": 4, "disagree": 0}, "on_each_pair's_order": {"agree": 5, "disagree": 1}}, "PBEsol against r²SCAN": {"on_each_member's_sign": {"agree": 4, "disagree": 0}, "on_each_pair's_order": {"agree": 5, "disagree": 1}, "mean_difference": 0.07, "mean_absolute_difference_as_percent_of_the_mean_size": 14.3, "mean_absolute_difference_in_changes_between_members_as_percent_of_their_mean_size": 38.6}, "RPBE against r²SCAN": {"on_each_member's_sign": {"agree": 4, "disagree": 0}, "on_each_pair's_order": {"agree": 5, "disagree": 1}, "mean_difference": 0.2, "mean_absolute_difference_as_percent_of_the_mean_size": 21.2, "mean_absolute_difference_in_changes_between_members_as_percent_of_their_mean_size": 31.4}}}, {"quantity": "activation energy in the easiest direction less the perfect crystal's, in eV", "methods_and_checks": ["r²SCAN forms and saddles in the DFT code, from a learned potential's search, with the other methods as single points on those structures, scaled to their own lattices. They're at 0 K, with one defect in a small periodic cell. Each activation energy counts from the lowest state in its own cell, so a boundary that binds the mover can have a higher one than the crystal and still carry more. H, B, C, N and O were made to travel only as interstitials. This sort missed its lab check, of activation energies in metals. Differences between guests in one metal were off by 0.41 eV, or 148% of their measured size. Differences between metals' self-diffusion were off by 0.50 eV, or 54% of their measured size. Most guests' measurements are of the triple product, which includes segregation, and were compared with the route's top over the guest in the perfect crystal. The median of three of our higher-energy boundaries stood for a polycrystal. Each was taken in its easiest direction, though a real polycrystal needs the harder ones too."], "members": [{"member": "Al (fcc)", "r²SCAN": -0.06, "PBEsol": -0.44, "RPBE": -0.33}, {"member": "Cu (fcc)", "note": "For Zr as an interstitial, or on a site beside an interstitial Cu atom, at the boundary: in this narrow cell it can travel through its periodic image, by a closed row of displaced atoms or by leaving a part of itself behind, which is no lone defect's route. Such forms, and the hops whose proposed paths do so, were set aside. For Zr as an interstitial, or on a site beside an interstitial Cu atom, at the boundary: its highest hop along [001] moves 7 atoms at once, by 8.3 Å in all, in a cell only 9.1 Å wide, so its barrier may depend on that width.", "r²SCAN": 0.6, "PBEsol": 0.49, "RPBE": 0.44}, {"member": "Mo (bcc)", "note": "For Zr as an interstitial, or on a site beside an interstitial Mo atom, at the boundary: at its highest point along [001] the two sides have sheared by 0.4 Å, which one defect couldn't do to a wide boundary, so that barrier may depend on the cell's width. For Zr as an interstitial, or on a site beside an interstitial Mo atom, at the boundary: its highest hop along [001] moves 6 atoms at once, by 9.8 Å in all, in a cell only 9.3 Å wide, so its barrier may depend on that width.", "r²SCAN": -1.35, "PBEsol": -1.3, "RPBE": -1.07}, {"member": "Rh (fcc)", "note": "For Zr in place of Rh, with one Rh vacancy, at the boundary: in this narrow cell it can travel through its periodic image, by a closed row of displaced atoms or by leaving a part of itself behind, which is no lone defect's route. Such forms, and the hops whose proposed paths do so, were set aside. For Zr as an interstitial, or on a site beside an interstitial Rh atom, at the boundary: its highest hop along [001] moves 7 atoms at once, by 8.9 Å in all, in a cell only 9.7 Å wide, so its barrier may depend on that width.", "r²SCAN": -1.27, "PBEsol": -1.45, "RPBE": -1.24}], "agreement": {"margin": 0.05, "all methods": {"on_each_member's_sign": {"agree": 4, "disagree": 0}, "on_each_pair's_order": {"agree": 5, "disagree": 1}}, "PBEsol against r²SCAN": {"on_each_member's_sign": {"agree": 4, "disagree": 0}, "on_each_pair's_order": {"agree": 5, "disagree": 1}, "mean_difference": -0.155, "mean_absolute_difference_as_percent_of_the_mean_size": 22.0, "mean_absolute_difference_in_changes_between_members_as_percent_of_their_mean_size": 19.3}, "RPBE against r²SCAN": {"on_each_member's_sign": {"agree": 4, "disagree": 0}, "on_each_pair's_order": {"agree": 5, "disagree": 1}, "mean_difference": -0.03, "mean_absolute_difference_as_percent_of_the_mean_size": 22.6, "mean_absolute_difference_in_changes_between_members_as_percent_of_their_mean_size": 26.1}}}, {"quantity": "activation energy of that mover's dilute flux in the easiest direction less the perfect crystal's, in eV (with the segregation energy counted)", "methods_and_checks": [{"for": ["Al (fcc)"], "about": "r²SCAN forms and saddles in the DFT code, from a learned potential's search, with the other methods as single points on those structures, scaled to their own lattices. They're at 0 K, with one defect in a small periodic cell. Each activation energy counts from the lowest state in its own cell, so a boundary that binds the mover can have a higher one than the crystal and still carry more. H, B, C, N and O were made to travel only as interstitials. This sort missed its lab check, of activation energies in metals. Differences between guests in one metal were off by 0.41 eV, or 148% of their measured size. Differences between metals' self-diffusion were off by 0.50 eV, or 54% of their measured size. Most guests' measurements are of the triple product, which includes segregation, and were compared with the route's top over the guest in the perfect crystal. The median of three of our higher-energy boundaries stood for a polycrystal. Each was taken in its easiest direction, though a real polycrystal needs the harder ones too. The perfect crystal's energy, from which a segregation energy counts, is corrected to a cell of 256 sites, by r²SCAN's change there, in every method. Ti in Al still feels its images in these cells. "}, {"for": ["Cu (fcc)", "Mo (bcc)", "Rh (fcc)"], "about": "r²SCAN forms and saddles in the DFT code, from a learned potential's search, with the other methods as single points on those structures, scaled to their own lattices. They're at 0 K, with one defect in a small periodic cell. Each activation energy counts from the lowest state in its own cell, so a boundary that binds the mover can have a higher one than the crystal and still carry more. H, B, C, N and O were made to travel only as interstitials. This sort missed its lab check, of activation energies in metals. Differences between guests in one metal were off by 0.41 eV, or 148% of their measured size. Differences between metals' self-diffusion were off by 0.50 eV, or 54% of their measured size. Most guests' measurements are of the triple product, which includes segregation, and were compared with the route's top over the guest in the perfect crystal. The median of three of our higher-energy boundaries stood for a polycrystal. Each was taken in its easiest direction, though a real polycrystal needs the harder ones too."}], "members": [{"member": "Al (fcc)", "r²SCAN": -0.77, "PBEsol": -0.78, "RPBE": -0.67}, {"member": "Cu (fcc)", "note": "For Zr as an interstitial, or on a site beside an interstitial Cu atom, at the boundary: in this narrow cell it can travel through its periodic image, by a closed row of displaced atoms or by leaving a part of itself behind, which is no lone defect's route. Such forms, and the hops whose proposed paths do so, were set aside. For Zr as an interstitial, or on a site beside an interstitial Cu atom, at the boundary: its highest hop along [001] moves 7 atoms at once, by 8.3 Å in all, in a cell only 9.1 Å wide, so its barrier may depend on that width.", "r²SCAN": -1.11, "PBEsol": -1.2, "RPBE": -0.95}, {"member": "Mo (bcc)", "note": "For Zr as an interstitial, or on a site beside an interstitial Mo atom, at the boundary: at its highest point along [001] the two sides have sheared by 0.4 Å, which one defect couldn't do to a wide boundary, so that barrier may depend on the cell's width. For Zr as an interstitial, or on a site beside an interstitial Mo atom, at the boundary: its highest hop along [001] moves 6 atoms at once, by 9.8 Å in all, in a cell only 9.3 Å wide, so its barrier may depend on that width.", "r²SCAN": -1.82, "PBEsol": -1.74, "RPBE": -1.5}, {"member": "Rh (fcc)", "note": "For Zr in place of Rh, with one Rh vacancy, at the boundary: in this narrow cell it can travel through its periodic image, by a closed row of displaced atoms or by leaving a part of itself behind, which is no lone defect's route. Such forms, and the hops whose proposed paths do so, were set aside. For Zr as an interstitial, or on a site beside an interstitial Rh atom, at the boundary: its highest hop along [001] moves 7 atoms at once, by 8.9 Å in all, in a cell only 9.7 Å wide, so its barrier may depend on that width.", "r²SCAN": -2.15, "PBEsol": -2.46, "RPBE": -2.04}], "agreement": {"margin": 0.05, "all methods": {"on_each_member's_sign": {"agree": 4, "disagree": 0}, "on_each_pair's_order": {"agree": 6, "disagree": 0}}, "PBEsol against r²SCAN": {"on_each_member's_sign": {"agree": 4, "disagree": 0}, "on_each_pair's_order": {"agree": 6, "disagree": 0}, "mean_difference": -0.0825, "mean_absolute_difference_as_percent_of_the_mean_size": 8.4, "mean_absolute_difference_in_changes_between_members_as_percent_of_their_mean_size": 25.8}, "RPBE against r²SCAN": {"on_each_member's_sign": {"agree": 4, "disagree": 0}, "on_each_pair's_order": {"agree": 6, "disagree": 0}, "mean_difference": 0.173, "mean_absolute_difference_as_percent_of_the_mean_size": 11.8, "mean_absolute_difference_in_changes_between_members_as_percent_of_their_mean_size": 14.6}}}]}